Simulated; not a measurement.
{"formula": "BaV2P2", "space_group": "I4/mmm", "property": "Bader charges", "method": {"name": "r²SCAN, with Bader's analysis of the density", "program": "our DFT code", "known_error": "In our tests on over 100 crystals, our DFT code's and VASP's mean charges of an element differed by 0.01 e in the median, and by about 0.3 e at most, in perchlorates, where our DFT code's match a calculation with all the electrons."}, "notes": ["A Bader charge is not an oxidation state: in a salt it's usually smaller, and in an alloy it also counts how the atoms share the space.", "Our own script averages the atoms' charges, and gives any maximum of the density on a bond between two like atoms of a non-metal or metalloid to those atoms.", "Electrons between the atoms, as in an electride, count as an atom's unless the density has a maximum there."], "caution": "The crystal's structure or ground state is in some doubt; see the notes after the results.", "values": {"mean_charges_e": {"Ba": 1.32, "V": 0.98, "P": -1.64}, "mean_basin_volumes_Å3": {"Ba": 25.5, "V": 11.8, "P": 26.0}}, "structure": {"cell": {"a": 3.85, "c": 13.638}, "sites": [["Ba", "2a", 0, 0, 0], ["V", "4d", 0, 0.5, 0.25], ["P", "4e", 0, 0, 0.3558]], "relaxed_in": "r²SCAN", "starting_structure": "a guess, made by putting other elements into another crystal's structure, and relaxing or resizing it with learned potentials"}, "ground_state": {"method": "r²SCAN", "program": "our DFT code", "energy_above_hull_meV_per_atom": 25, "magnetic_order": "antiferromagnetic"}, "notes_on_the_results": {"notes": ["The remaining notes are on the crystal's structure and ground state.", "Only some starts reach its moments, and DFT often gives such a metal moments that the real one lacks, so this one's may not be real.", "In its magnetic order, a distortion strains the crystal by up to 0.3%, which is averaged out in the structure that is given."]}, "run_times": {"this_property": ["Our DFT code, r²SCAN single point with Bader charges (10 atoms, 512 k-points, spin-polarised): 24 s on 16 vCPUs (AMD EPYC)."]}}